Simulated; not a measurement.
{"material": "Fm-3m ThP(100) on P-4m2 AlInAs₂(001) [zincblende (100)]", "family": "metals on semiconductors and insulators", "design": {"substrate": "AlInAs2", "film": "ThP", "fit": 1}, "method": "One abrupt interface between two stoichiometric slabs in vacuum, at 0 K, with the film strained to the substrate. Indices are on the axes of each space group's standard setting. Each crystal was relaxed beforehand in r²SCAN+rVV10 in VASP. The learned potential PET-MAD ranked its faces and endings, and with D3 chose the arrangement, and but for magnetic metals and some other magnets set the film's thinning and inner displacements and each slab's far face, which DFT holds as they are. r²SCAN+rVV10 in our DFT code (PAW, 480 eV, dipole correction) relaxed up to 6 Å on each side of the interface, and the same atoms of each slab alone, for up to three pairs of endings. The values are those of the pair with the highest work of separation less the cost of its two cuts, which is the potential's less what the bare slabs gain in DFT. Band edges are those of the unstrained bulk crystals in HSE06, plus any spin–orbit shift from r²SCAN in VASP, lined up by the atoms' potentials in each slab's middle, and followed to the interface along any field there.", "check_against_measurements": {"summary": "The barriers were compared with published measurements on 249 pairs, whatever face was measured and with a pair's two barriers related by its measured gap, and were 0.45 eV off for electrons and 0.53 for holes (root mean square), with the largest misses on wide gaps. Their differences between two substrates under one metal beat predicting none, though for electrons only narrowly without the gaps of over 5 eV, but those between two metals on one substrate didn't: they were 0.44 eV off against 0.38, though 70% of those measured at 0.2 eV or more had the right sign. The works were compared with those of 62 pairs, mostly from liquid drops on ceramics or glass and then raised by 28% (the median by which the solid metals' calculated surface energies exceed their liquids' measured surface tensions), and were 0.76 J/m² too high on average, most of all on nitrides, SiC and diamond, and their differences were worse than predicting none (1.04 against 0.54 J/m²). The dipole is unchecked. Where two metals' barriers were calculated to differ by 0.65 eV or more, the measured difference was typically a third of that, so a ranking of metals is the calculation's, and may not hold in real contacts. The 25 electron barriers that were calculated at 0.6 eV or less, with 1.5 eV or more for holes, were 0.5 eV too low on average. About a fifth of the library was added after this comparison: most of its magnets, ordered alloys and semimetals, every crystal of over 24 atoms, and those with Pr, Nd or a noble gas. Eleven electron barriers with those metals, seven of them Cr's, were then 0.77 eV off, or 0.43 without Cr on BN, which was 2.2 eV too low. Three more were stopped unfinished.", "properties": {"electron barrier": {"bar": "missed, with an error in a change of substrate of 0.63 eV, against a bar of 0.40 and 1.31 for predicting no change", "least_change_taken_as_resolved": "0.65 eV"}, "hole barrier": {"bar": "missed, with an error in a change of substrate of 0.80 eV, against a bar of 0.40 and 1.71 for predicting no change", "least_change_taken_as_resolved": "0.8 eV"}}, "failed": {"a barrier's change between two metals on one substrate": "an error of 0.44 eV, against a bar of 0.40 and 0.38 for predicting no change", "work of separation": "an error in a change of 1.04 J/m², against a bar of 0.45 and 0.54 for predicting no change"}}, "warnings": ["Under this face, AlInAs₂'s ordered cell has planes with unlike shares of In and Al, where a random alloy's are alike. So its bare levels and the values belong to this ordering and ending, and needn't be the alloy's.", "AlInAs₂ is a small ordered cell, which stands for a crystal whose mixed atoms are usually disordered. Its gap and band edges may differ from a random one's by a few tenths of an eV.", "Nothing tests how far the two crystals would react in time, or whether this interface could be grown. Other faces, endings or oxygen contents can give very different values."], "caution": "Some of these results are doubtful; see the notes after them.", "substrate": {"formula": "AlInAs2", "space_group": "P-4m2", "lattice_lengths_A": [4.14, 4.14, 5.898], "face": "(001)", "cells_in_the_ending": 2, "outer_planes_before_relaxing": "In, As₂ at 1.6 Å, Al₂ at 2.9 Å", "on_the_relaxed_bare_face": "each element's outermost atom lies at a depth of 0.0 Å for In, 0.3 Å for As and 1.7 Å for Al", "hse06_gap_eV": 1.4, "r2scan_rvv10_gap_without_spin_orbit_coupling_eV": 1.22, "spin_orbit_coupling_included": true, "bare_ionisation_energy_eV": 4.91, "bare_electron_affinity_eV": 3.51}, "film": {"formula": "ThP", "space_group": "Fm-3m", "lattice_lengths_A": [5.854, 5.854, 5.854], "face": "(100)", "cells_in_the_ending": 1, "outer_planes_before_relaxing": "ThP, ThP at 2.9 Å", "on_the_relaxed_bare_face": "each element's outermost atom lies at a depth of 0.0 Å for P and 0.2 Å for Th", "note": "The lattice lengths are the unstrained crystal's, and the bare levels the strained film's.", "bare_work_function_eV": 2.84}, "fit": "2 cells of ThP(100) on 2 of AlInAs₂(001), with [010] along [110], in 34.3 Å² and 48 atoms; the film is strained by +0.0% and +0.0% in the plane and +0.2% along its normal", "values": {"electron_barrier_eV": 0.5, "hole_barrier_eV": 0.9, "work_of_separation_J_per_m2": 1.36, "shortest_distance_across_A": 3.05, "interface_dipole_eV": -1.16}, "standard_errors": {}, "definitions": {"electron_barrier_eV": "The substrate's conduction edge less the Fermi level.", "hole_barrier_eV": "The Fermi level less the substrate's valence edge.", "work_of_separation_J_per_m2": "The energy to part the interface into two relaxed slabs, with the film still strained.", "shortest_distance_across_A": "The shortest distance between an atom of the substrate and one of the film.", "interface_dipole_eV": "How far joining raises the film's levels against the substrate's, from where a common vacuum level puts them."}, "search": ["the learned potential PET-MAD, with D3's dispersion, relaxed 32 placings, and has a work of separation of 1.30 J/m² for this one", "AlInAs₂(001) is made neutral by a partly filled outer plane, and ends, before relaxing and in 2 cells of its face, in In, As₂ at 1.6 Å, Al₂ at 2.9 Å", "ThP ends, before relaxing and in one cell of its face, in ThP, ThP at 2.9 Å", "AlInAs₂'s indices are on its ordered cell's axes, and its (001) is the (100) face of its parent zincblende"], "other_endings": [], "bonding": "shortest distance across 3.05 Å (P–In, the film's atom first); contacts within 1.17 times their covalent radii and 0.7 Å of both atoms' shortest: Th–As 5.8 per nm² at 3.15 Å, Th–In 5.8 per nm² at 3.22 Å", "structure": {"cell_A": [[4.14, 4.14, 0.0], [-4.14, 4.14, 0.0], [0.0, 0.0, 46.08]], "symbols": "In As As Al Al As As In In As As Al Al As As In In As As Al Al As As In In As As Al Al As As In Th P Th P Th P Th P Th P Th P Th P Th P", "substrate_atoms": 32, "positions_from_the_learned_potential_A": [[-0.0, 0.01, 6.72], [0.0, 5.82, 6.92], [-0.0, 2.47, 6.92], [-2.07, 6.21, 8.34], [2.07, 6.21, 8.34], [2.09, 4.14, 9.72], [-2.09, 4.14, 9.72], [0.0, 0.0, 11.31], [0.0, 4.14, 11.31], [0.0, 6.21, 12.92], [0.0, 2.07, 12.92], [2.07, 2.07, 14.26], [2.07, 6.21, 14.26], [2.07, 4.14, 15.61], [-2.07, 4.14, 15.61], [0.0, 0.0, 17.21], [0.0, 4.14, 17.21], [0.0, 6.21, 18.81], [0.0, 2.07, 18.81], [2.07, 2.07, 20.16], [2.07, 6.21, 20.16], [2.07, 4.14, 21.51], [-2.07, 4.14, 21.51], [0.0, 0.0, 23.11], [0.0, 4.14, 23.11], [0.0, 6.19, 24.72], [-0.0, 2.09, 24.72], [2.07, 2.07, 26.06], [-2.07, 2.07, 26.07], [2.43, 4.14, 27.46], [-2.43, 4.14, 27.46], [-0.0, 4.13, 28.24], [0.0, 6.23, 39.16], [2.07, 4.16, 39.36], [2.07, 4.16, 36.37], [-0.0, 6.23, 36.38], [-0.0, 6.22, 33.48], [2.08, 4.16, 33.46], [2.17, 4.16, 30.6], [0.0, 6.16, 30.49], [0.0, 2.09, 39.16], [-2.07, 4.16, 39.36], [-2.07, 4.16, 36.37], [-0.0, 2.09, 36.38], [-0.0, 2.1, 33.48], [-2.08, 4.16, 33.46], [-2.16, 4.16, 30.6], [0.0, 2.16, 30.49]], "relaxed_positions_A": [[-0.0, 0.01, 6.72], [0.0, 5.82, 6.92], [-0.0, 2.47, 6.92], [-2.07, 6.21, 8.34], [2.07, 6.21, 8.34], [2.09, 4.14, 9.72], [-2.09, 4.14, 9.72], [0.0, 0.0, 11.31], [0.0, 4.14, 11.31], [0.0, 6.21, 12.92], [0.0, 2.07, 12.92], [2.07, 2.07, 14.26], [2.07, 6.21, 14.26], [2.07, 4.14, 15.61], [-2.07, 4.14, 15.61], [0.0, 0.0, 17.21], [0.0, 4.14, 17.21], [0.0, 6.21, 18.81], [0.0, 2.07, 18.81], [2.07, 2.07, 20.16], [2.07, 6.21, 20.16], [2.07, 4.14, 21.51], [-2.07, 4.14, 21.51], [0.0, 0.0, 23.11], [0.0, 4.14, 23.11], [-0.0, 6.19, 24.71], [-0.0, 2.09, 24.71], [2.07, 2.07, 26.07], [-2.07, 2.07, 26.07], [2.44, 4.14, 27.45], [-2.44, 4.14, 27.45], [0.0, 4.13, 28.19], [0.0, 6.22, 39.17], [2.08, 4.15, 39.38], [2.07, 4.16, 36.39], [-0.0, 6.23, 36.4], [-0.0, 6.21, 33.48], [2.08, 4.16, 33.47], [2.15, 4.16, 30.58], [0.0, 6.17, 30.5], [0.0, 2.08, 39.17], [-2.06, 4.15, 39.38], [-2.07, 4.16, 36.39], [-0.0, 2.09, 36.4], [-0.0, 2.1, 33.48], [-2.08, 4.16, 33.47], [-2.15, 4.16, 30.58], [0.0, 2.14, 30.5]], "largest_force_eV_per_A": 0.023}, "notes_on_the_results": {"known_limit": "Against measurements of liquid metals on crystals with a gap, this method's works of separation did worse than predicting no change. They are those of ideal, clean faces, and can be many times the measured ones, above all on diamond, SiC and nitrides. ", "warnings": ["AlInAs₂'s bare levels, and so the dipole, are those of its partly filled plane, and may be far from a real surface's. So may the line-up, where the crystals hardly bond.", "Alone, the slab of AlInAs₂ has rearranged, moving an atom of In by 1.2 Å, much as in the joined cell. Its bare levels are that slab's, and the work is measured against it."]}, "run_times": ["structure search with the learned potential PET-MAD and D3 (48 atoms): 123 s on 16 vCPUs (AMD EPYC).", "r²SCAN+rVV10 potentials and edges of a bulk crystal in our DFT code (4 atoms): 4 s on 16 vCPUs (AMD EPYC).", "HSE06 band edges of a bulk crystal in our DFT code (4 atoms): 7 s on 16 vCPUs (AMD EPYC).", "r²SCAN+rVV10 relaxation of a slab in our DFT code, 3 runs (16 to 48 atoms): 24 to 59 s each on 16 vCPUs (AMD EPYC).", "r²SCAN+rVV10 single point of a slab in our DFT code, 3 runs (16 to 48 atoms): 10 to 69 s each on 16 vCPUs (AMD EPYC, Intel Xeon)."]}